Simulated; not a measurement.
{"formula": "Li2MnS2", "space_group": "Ibam", "property": "effective masses", "method": {"name": "r²SCAN without spin–orbit coupling or phonons, as the bare bands' conductivity masses, averaged over each edge's carriers at 300 K", "program": "The DFT code and BoltzTraP2 26.3.1", "known_error": "We have no test on magnets, whose masses depend strongly on the functional."}, "notes": ["A carrier's mass is the harmonic mean over directions.", "The distance to the next band is the least at one k-point, among the states within 0.1 eV of the edge.", "The moments are held in their order, which a real crystal may have lost at 300 K. Another order, even of nearly the same energy, can halve or double a heavy mass.", "Coordinates of k are in the reciprocal axes of the conventional cell.", "The remaining notes are on the crystal's structure and ground state.", "r²SCAN can choose the wrong magnetic order, or give one to a crystal that really has none."], "caution": "Some of these results are doubtful; see the notes after them.", "values": {"electron_mass_mₑ": 2.2, "electron_masses_by_direction_mₑ": {"along c": 1.5, "along a": 1.6, "along b": 19}, "electron_density_of_states_mass_mₑ": 5.3, "effective_density_of_conduction_states_at_300_K_per_cm3": 3.1e+20, "conduction_bottom_at": "near k = (0.48, 0.11, 0)", "distance_to_the_next_conduction_band_of_its_spin_eV": 0.06, "hole_mass_mₑ": 2.9, "hole_masses_by_direction_mₑ": {"along c": 1.4, "along b": 3.5, "along a": 22}, "hole_density_of_states_mass_mₑ": 5.5, "effective_density_of_valence_states_at_300_K_per_cm3": 3.2e+20, "valence_top_at": "zone-boundary point k = (0.5, 0, 0.5)", "distance_to_the_next_valence_band_of_its_spin_eV": 0.55}, "structure": {"cell": {"a": 6.287, "b": 9.575, "c": 5.787}, "sites": [["Li", "8j", 0.1264, 0.3627, 0], ["Mn", "4a", 0, 0, 0.25], ["S", "8j", 0.2398, 0.1189, 0]], "relaxed_in": "r²SCAN", "starting_structure": "a guess, made by putting other elements into another crystal's structure, and relaxing or resizing it with learned potentials"}, "ground_state": {"method": "r²SCAN", "program": "dft", "energy_above_hull_meV_per_atom": 65, "magnetic_order": "antiferromagnetic"}, "notes_on_the_results": {"notes": ["HSE06 puts the conduction bottom at Γ, so the electrons' masses may differ from these.", "The remaining notes are on the crystal's structure and ground state.", "Without a U, the gap in r²SCAN of a compound with moments on an open d shell can be several times too narrow."]}, "run_times": {"this_property": ["r²SCAN single point with band energies, 5 runs (10 atoms, 240 k-points, spin-polarised): from 11 s (bands at 58 k-points) to 36 s (bands at 261 k-points) on 16 vCPUs (Intel Xeon), summing to 2.4 min.", "r²SCAN single point with band energies (10 atoms, 240 k-points, bands at 1 k-point, spin-polarised): 26 s on 4 vCPUs (Intel Xeon).", "BoltzTraP2, band interpolation and Boltzmann transport (10 atoms, 12 bands, 555 irreducible k-points): 11 s on 4 vCPUs (AMD EPYC).", "Together these used 40 vCPU-minutes."]}}